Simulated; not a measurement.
{"material": "Pmn2₁ Ag₃PS₄(110) on I4₁/amd GdVO₄(110)", "family": "junctions of semiconductors and insulators", "design": {"substrate": "GdVO4", "film": "Ag3PS4", "fit": 1}, "method": "One abrupt interface between two stoichiometric slabs in vacuum, at 0 K, with the film strained to the substrate. Indices are on the axes of each space group's standard setting. Each crystal was relaxed beforehand in r²SCAN+rVV10 in VASP. The learned potential PET-MAD ranked its faces and endings, and with D3 chose the arrangement, and but for magnetic metals and some other magnets set the film's thinning and inner displacements and each slab's far face, which DFT holds as they are. r²SCAN+rVV10 in our DFT code (PAW, 480 eV, dipole correction) relaxed up to 6 Å on each side of the interface, and the same atoms of each slab alone, for up to three pairs of endings. The values are those of the pair with the highest work of separation less the cost of its two cuts, which is the potential's less what the bare slabs gain in DFT. Band edges are those of the unstrained bulk crystals in HSE06, plus any spin–orbit shift from r²SCAN in VASP, lined up by the atoms' potentials in each slab's middle, and followed to the interface along any field there.", "check_against_measurements": {"summary": "The valence offsets were compared with published measurements on 103 pairs, whatever face was measured, and the conduction offsets on 40, many of them derived from measured gaps. They were 0.91 and 0.93 eV off (root mean square). Half of the valence offsets were within 0.38 eV, but 19 missed by over 1 eV, and the worst by 3.9 eV. Sorted afterwards, those with a face that is said to be made neutral by a partly filled plane, or with a warning of a field, did no better than predicting no change, and those with a gap of over 6 eV were about 1.2 eV off. The work and the dipole are unchecked. About a fifth of the library was added after this comparison: most of its magnets, ordered alloys and semimetals, every crystal of over 24 atoms, and those with Pr, Nd or a noble gas.", "properties": {"valence offset": {"bar": "missed, with a mean error in a change of 0.92 eV, against a bar of 0.35 and 1.76 for predicting no change", "least_change_taken_as_resolved": "0.95 eV"}, "conduction offset": {"bar": "missed, with a mean error in a change of 0.70 eV, against a bar of 0.35 and 1.42 for predicting no change", "least_change_taken_as_resolved": "0.95 eV"}}}, "known_limit": "Where our DFT code holds a lanthanide's 4f shell in the core, it uses pslibrary's PAW files with an added f projector. That projector was set by agreement with VASP, so a repeat in VASP isn't wholly independent.", "warnings": ["The 4f electrons of Gd are held in the core, as for a trivalent atom, by pslibrary's PAW files with an added f projector that was set by agreement with VASP.", "Nothing tests how far the two crystals would react in time, or whether this interface could be grown. Other faces, endings or oxygen contents can give very different values."], "substrate": {"formula": "GdVO4", "space_group": "I4_1/amd", "lattice_lengths_A": [7.159, 7.159, 6.317], "face": "(110)", "cells_in_the_ending": 1, "outer_planes_before_relaxing": "O₂, GdV at 0.9 Å, O₂ at 1.9 Å, O₂ at 2.5 Å", "on_the_relaxed_bare_face": "each element's outermost atom lies at a depth of 0.0 Å for O, 0.9 Å for V and 1.1 Å for Gd", "hse06_gap_eV": 4.46, "r2scan_rvv10_gap_without_spin_orbit_coupling_eV": 3.31, "spin_orbit_coupling_included": true, "bare_ionisation_energy_eV": 8.73, "bare_electron_affinity_eV": 4.27}, "film": {"formula": "Ag3PS4", "space_group": "Pmn2_1", "lattice_lengths_A": [7.557, 6.855, 6.489], "face": "(110)", "cells_in_the_ending": 1, "outer_planes_before_relaxing": "Ag, AgS₂ at 0.4 Å, Ag at 0.9 Å, S at 1.4 Å", "on_the_relaxed_bare_face": "each element's outermost atom lies at a depth of 0.0 Å for S, 0.6 Å for Ag and 1.5 Å for P", "note": "The lattice lengths are the unstrained crystal's, and the bare levels the strained film's.", "hse06_gap_eV": 2.3, "r2scan_rvv10_gap_without_spin_orbit_coupling_eV": 1.55, "spin_orbit_coupling_included": true, "bare_ionisation_energy_eV": 6.0, "bare_electron_affinity_eV": 3.71}, "fit": "1 cell of Ag₃PS₄(110) on 2 of GdVO₄(110), with [001] along [001], in 64.0 Å² and 176 atoms; the film is strained by −0.8% and −2.6% in the plane and +1.9% along its normal", "values": {"valence_offset_eV": 2.9, "conduction_offset_eV": 0.74, "work_of_separation_J_per_m2": 0.52, "shortest_distance_across_A": 2.33, "interface_dipole_eV": 0.18, "alignment": "staggered (type II), with the lower conduction edge in GdVO₄ and the higher valence edge in Ag₃PS₄"}, "standard_errors": {}, "definitions": {"valence_offset_eV": "The film's valence edge less the substrate's.", "conduction_offset_eV": "The film's conduction edge less the substrate's.", "work_of_separation_J_per_m2": "The energy to part the interface into two relaxed slabs, with the film still strained.", "shortest_distance_across_A": "The shortest distance between an atom of the substrate and one of the film.", "interface_dipole_eV": "How far joining raises the film's levels against the substrate's, from where a common vacuum level puts them."}, "search": ["the learned potential PET-MAD, with D3's dispersion, relaxed 32 placings, and has a work of separation of 0.55 J/m² for this one", "GdVO₄ ends, before relaxing and in one cell of its face, in O₂, GdV at 0.9 Å, O₂ at 1.9 Å, O₂ at 2.5 Å", "Ag₃PS₄ ends, before relaxing and in one cell of its face, in Ag, AgS₂ at 0.4 Å, Ag at 0.9 Å, S at 1.4 Å", "the potential has no spin, and was given Y in place of Gd"], "other_endings": [], "bonding": "shortest distance across 2.33 Å (Ag–O, the film's atom first); contacts within 1.17 times their covalent radii and 0.7 Å of both atoms' shortest: Ag–O 3.1 per nm² at 2.33–2.36 Å, S–Gd 3.1 per nm² at 2.90–2.99 Å", "structure": {"cell_A": [[3.344, 5.359, 0.0], [-8.589, 5.359, 0.0], [0.0, 0.0, 60.48]], "symbols": "O O Gd V O O O O Gd V O O O O Gd V O O O O Gd V O O O O Gd V O O O O Gd V O O O O Gd V O O O O Gd V O O O O Gd V O O O O Gd V O O O O Gd V O O O O Gd V O O O O Gd V O O O O Gd V O O O O Gd V O O O O Gd V O O Ag S Ag S Ag S S P P S S Ag S Ag S Ag Ag S Ag S Ag S S P P S S Ag S Ag S Ag Ag S Ag S Ag S S P P S S Ag S Ag S Ag Ag S Ag S Ag S S P P S S Ag S Ag S Ag Ag S Ag S Ag S S P P S S Ag S Ag S Ag", "substrate_atoms": 96, "positions_from_the_learned_potential_A": [[-3.95, 6.59, 7.51], [-1.29, 4.13, 7.5], [-5.61, 5.36, 8.6], [-1.31, 2.68, 8.37], [-5.37, 7.67, 9.32], [0.12, 3.05, 9.33], [-7.21, 5.78, 10.07], [1.96, 4.94, 10.08], [1.67, 2.68, 10.93], [-0.0, 0.0, 10.99], [-0.2, 1.41, 11.91], [-5.05, 9.3, 11.9], [0.55, 3.94, 12.54], [-5.8, 6.78, 12.53], [-1.31, 2.68, 13.46], [-5.61, 5.36, 13.46], [-1.01, 4.93, 14.39], [-4.24, 5.79, 14.39], [-5.55, 8.47, 15.06], [0.3, 2.25, 15.06], [0.0, 0.0, 15.99], [-6.92, 8.04, 15.99], [1.46, 4.1, 16.92], [-6.71, 6.62, 16.92], [-3.72, 6.62, 17.59], [-1.52, 4.1, 17.59], [-5.61, 5.36, 18.52], [-1.31, 2.68, 18.52], [-5.3, 7.6, 19.45], [0.06, 3.11, 19.45], [-7.22, 5.79, 20.12], [1.98, 4.93, 20.12], [1.67, 2.68, 21.05], [3.34, 5.36, 21.05], [-0.2, 1.42, 22.0], [-5.06, 9.29, 21.98], [0.57, 3.94, 22.67], [-5.82, 6.77, 22.62], [-1.29, 2.68, 23.58], [-5.62, 5.35, 23.53], [-0.99, 4.94, 24.51], [-4.24, 5.79, 24.44], [-5.46, 8.39, 25.19], [0.28, 2.19, 25.2], [-5.25, 10.64, 25.95], [-6.87, 7.89, 26.11], [1.61, 3.95, 27.02], [-6.78, 6.42, 26.95], [-1.33, 1.23, 7.51], [-3.91, 9.49, 7.5], [0.36, 5.36, 8.6], [-3.93, 8.04, 8.37], [-2.75, 2.31, 9.32], [-2.5, 8.41, 9.33], [-1.24, 5.78, 10.07], [-4.01, 4.94, 10.08], [-4.29, 2.68, 10.93], [-2.62, 5.36, 10.99], [-2.82, 6.77, 11.91], [-2.42, 3.94, 11.9], [-5.41, 3.94, 12.54], [0.17, 6.78, 12.53], [-3.93, 8.04, 13.46], [0.36, 5.36, 13.46], [-6.97, 4.93, 14.39], [1.73, 5.79, 14.39], [-2.93, 3.11, 15.06], [-2.32, 7.6, 15.06], [-2.62, 5.36, 15.99], [-4.29, 2.68, 15.99], [-4.51, 4.1, 16.92], [-0.74, 6.62, 16.92], [-1.1, 1.26, 17.59], [-4.15, 9.46, 17.59], [0.36, 5.36, 18.52], [-3.93, 8.04, 18.52], [-2.68, 2.25, 19.45], [-2.57, 8.47, 19.45], [-1.26, 5.79, 20.12], [-3.99, 4.93, 20.12], [-0.95, 8.04, 21.05], [-2.62, 5.36, 21.05], [-2.81, 6.78, 21.98], [-2.42, 3.94, 21.99], [-5.41, 3.95, 22.61], [0.17, 6.78, 22.66], [-3.95, 8.03, 23.51], [0.37, 5.37, 23.58], [-7.0, 4.9, 24.44], [1.73, 5.8, 24.52], [-2.87, 3.22, 25.14], [-2.39, 7.62, 25.11], [-2.62, 5.45, 25.94], [-4.33, 2.8, 26.0], [-4.52, 4.23, 26.88], [-0.79, 6.78, 26.93], [1.66, 4.1, 52.34], [-8.38, 5.54, 52.98], [-1.32, 1.8, 51.93], [-0.81, 4.21, 52.42], [-3.49, 7.37, 51.18], [-5.68, 4.0, 51.97], [-5.96, 7.25, 51.5], [-6.99, 5.48, 51.47], [-0.87, 4.95, 50.52], [0.14, 6.73, 50.41], [-2.84, 5.31, 50.08], [-4.62, 3.45, 49.78], [-7.74, 5.15, 49.53], [-6.25, 8.83, 49.38], [-0.15, 3.58, 49.16], [-1.2, 1.15, 48.83], [-3.19, 6.28, 47.83], [-1.48, 8.24, 47.37], [-6.11, 4.98, 47.44], [-5.44, 7.36, 47.36], [0.18, 4.77, 47.0], [-1.95, 1.49, 46.37], [-2.25, 4.77, 46.04], [-3.29, 3.01, 46.01], [-5.54, 8.14, 45.45], [-4.4, 9.83, 45.44], [1.09, 3.3, 45.09], [-0.24, 1.27, 44.45], [-4.04, 2.76, 44.11], [-2.55, 6.44, 44.04], [-4.99, 6.72, 44.08], [-6.01, 4.32, 43.63], [0.68, 3.86, 42.66], [2.4, 5.82, 42.2], [-2.24, 2.56, 42.27], [-1.56, 4.94, 42.19], [-4.54, 7.71, 41.83], [-6.66, 4.43, 41.2], [-6.96, 7.71, 40.87], [-8.0, 5.95, 40.84], [-1.66, 5.72, 40.28], [-0.52, 7.41, 40.27], [-3.63, 6.24, 39.92], [-4.96, 4.21, 39.28], [-0.16, 0.34, 38.94], [1.33, 4.02, 38.87], [-1.11, 4.31, 38.91], [-2.13, 1.9, 38.46], [-4.03, 6.8, 37.49], [-2.31, 8.76, 37.03], [-6.95, 5.5, 37.1], [-6.28, 7.88, 37.01], [-0.66, 5.29, 36.66], [-2.78, 2.01, 36.03], [-3.08, 5.29, 35.69], [-4.12, 3.53, 35.67], [-6.37, 8.66, 35.11], [-5.23, 10.35, 35.1], [0.25, 3.82, 34.75], [-1.08, 1.79, 34.11], [-4.88, 3.28, 33.76], [-3.38, 6.96, 33.7], [-5.82, 7.25, 33.74], [-6.86, 4.77, 33.26], [-0.46, 4.33, 32.34], [1.7, 6.14, 31.9], [-3.06, 2.81, 31.93], [-2.68, 5.35, 31.83], [-5.22, 8.11, 31.42], [-7.34, 4.9, 30.79], [0.85, 2.86, 30.75], [-0.1, 1.07, 30.55], [-2.66, 6.21, 29.94], [-1.61, 7.96, 30.11], [-4.47, 6.82, 29.3], [-5.82, 4.73, 28.73], [-0.89, 0.9, 28.66], [0.5, 4.64, 28.97], [-1.94, 4.73, 28.68], [-2.85, 2.31, 28.92]], "relaxed_positions_A": [[-3.95, 6.59, 7.51], [-1.29, 4.13, 7.5], [-5.61, 5.36, 8.6], [-1.31, 2.68, 8.37], [-5.37, 7.67, 9.32], [0.12, 3.05, 9.33], [-7.21, 5.78, 10.07], [1.96, 4.94, 10.08], [1.67, 2.68, 10.93], [-0.0, 0.0, 10.99], [-0.2, 1.41, 11.91], [-5.05, 9.3, 11.9], [0.55, 3.94, 12.54], [-5.8, 6.78, 12.53], [-1.31, 2.68, 13.46], [-5.61, 5.36, 13.46], [-1.01, 4.93, 14.39], [-4.24, 5.79, 14.39], [-5.55, 8.47, 15.06], [0.3, 2.25, 15.06], [0.0, 0.0, 15.99], [-6.92, 8.04, 15.99], [1.46, 4.1, 16.92], [-6.71, 6.62, 16.92], [-3.72, 6.62, 17.59], [-1.52, 4.1, 17.59], [-5.61, 5.36, 18.52], [-1.31, 2.68, 18.52], [-5.3, 7.6, 19.45], [0.06, 3.11, 19.45], [-7.22, 5.79, 20.12], [1.98, 4.93, 20.12], [1.67, 2.68, 21.05], [3.34, 5.36, 21.05], [-0.21, 1.41, 21.99], [-5.05, 9.3, 21.97], [0.58, 3.95, 22.69], [-5.83, 6.76, 22.64], [-1.28, 2.69, 23.63], [-5.63, 5.35, 23.57], [-0.98, 4.95, 24.56], [-4.25, 5.78, 24.48], [-5.48, 8.38, 25.24], [0.28, 2.19, 25.27], [-5.25, 10.63, 26.06], [-6.86, 7.87, 26.17], [1.63, 3.92, 27.11], [-6.75, 6.4, 27.0], [-1.33, 1.23, 7.51], [-3.91, 9.49, 7.5], [0.36, 5.36, 8.6], [-3.93, 8.04, 8.37], [-2.75, 2.31, 9.32], [-2.5, 8.41, 9.33], [-1.24, 5.78, 10.07], [-4.01, 4.94, 10.08], [-4.29, 2.68, 10.93], [-2.62, 5.36, 10.99], [-2.82, 6.77, 11.91], [-2.42, 3.94, 11.9], [-5.41, 3.94, 12.54], [0.17, 6.78, 12.53], [-3.93, 8.04, 13.46], [0.36, 5.36, 13.46], [-6.97, 4.93, 14.39], [1.73, 5.79, 14.39], [-2.93, 3.11, 15.06], [-2.32, 7.6, 15.06], [-2.62, 5.36, 15.99], [-4.29, 2.68, 15.99], [-4.51, 4.1, 16.92], [-0.74, 6.62, 16.92], [-1.1, 1.26, 17.59], [-4.15, 9.46, 17.59], [0.36, 5.36, 18.52], [-3.93, 8.04, 18.52], [-2.68, 2.25, 19.45], [-2.57, 8.47, 19.45], [-1.26, 5.79, 20.12], [-3.99, 4.93, 20.12], [-0.95, 8.04, 21.05], [-2.62, 5.36, 21.05], [-2.82, 6.78, 21.98], [-2.41, 3.95, 21.99], [-5.4, 3.95, 22.64], [0.16, 6.78, 22.69], [-3.96, 8.03, 23.56], [0.38, 5.37, 23.61], [-7.01, 4.91, 24.48], [1.74, 5.79, 24.55], [-2.86, 3.22, 25.21], [-2.38, 7.62, 25.16], [-2.61, 5.45, 26.05], [-4.32, 2.8, 26.05], [-4.52, 4.23, 26.94], [-0.79, 6.8, 27.0], [1.64, 4.12, 52.41], [-8.4, 5.55, 53.05], [-1.34, 1.81, 52.0], [-0.83, 4.23, 52.49], [-3.52, 7.39, 51.25], [-5.71, 4.01, 52.04], [-5.99, 7.27, 51.57], [-7.02, 5.49, 51.54], [-0.89, 4.97, 50.59], [0.12, 6.75, 50.48], [-2.86, 5.32, 50.15], [-4.64, 3.47, 49.85], [-7.77, 5.17, 49.6], [-6.28, 8.84, 49.45], [-0.17, 3.6, 49.23], [-1.23, 1.16, 48.9], [-3.22, 6.3, 47.9], [-1.5, 8.25, 47.44], [-6.14, 4.99, 47.51], [-5.47, 7.37, 47.43], [0.15, 4.78, 47.08], [-1.97, 1.5, 46.44], [-2.27, 4.78, 46.11], [-3.31, 3.03, 46.08], [-5.56, 8.16, 45.52], [-4.42, 9.85, 45.51], [1.06, 3.31, 45.16], [-0.27, 1.28, 44.52], [-4.07, 2.77, 44.18], [-2.57, 6.45, 44.11], [-5.01, 6.74, 44.15], [-6.03, 4.33, 43.7], [0.66, 3.88, 42.73], [2.38, 5.84, 42.27], [-2.26, 2.57, 42.34], [-1.59, 4.95, 42.26], [-4.56, 7.72, 41.9], [-6.68, 4.44, 41.27], [-6.99, 7.72, 40.94], [-8.02, 5.97, 40.91], [-1.69, 5.74, 40.35], [-0.54, 7.43, 40.34], [-3.65, 6.25, 39.99], [-4.98, 4.22, 39.35], [-0.19, 0.35, 39.01], [1.31, 4.03, 38.94], [-1.14, 4.32, 38.98], [-2.16, 1.91, 38.53], [-4.06, 6.82, 37.56], [-2.34, 8.78, 37.1], [-6.97, 5.51, 37.17], [-6.3, 7.89, 37.08], [-0.68, 5.3, 36.73], [-2.81, 2.02, 36.1], [-3.11, 5.3, 35.76], [-4.15, 3.55, 35.74], [-6.4, 8.68, 35.18], [-5.26, 10.37, 35.17], [0.23, 3.83, 34.82], [-1.1, 1.8, 34.18], [-4.9, 3.29, 33.84], [-3.41, 6.97, 33.77], [-5.85, 7.26, 33.81], [-6.88, 4.8, 33.31], [-0.52, 4.38, 32.45], [1.69, 6.14, 31.96], [-3.08, 2.79, 32.08], [-2.75, 5.36, 31.89], [-5.23, 8.12, 31.47], [-7.37, 4.93, 30.83], [0.82, 2.9, 30.86], [-0.12, 1.11, 30.61], [-2.68, 6.23, 30.01], [-1.63, 7.99, 30.23], [-4.46, 6.86, 29.3], [-5.76, 4.74, 28.84], [-0.91, 0.99, 28.7], [0.54, 4.69, 29.06], [-1.91, 4.75, 28.78], [-2.88, 2.39, 29.04]], "largest_force_eV_per_A": 0.054}, "run_times": ["structure search with the learned potential PET-MAD and D3 (176 atoms): 417 s on 16 vCPUs (AMD EPYC).", "r²SCAN+rVV10 potentials and edges of a bulk crystal in our DFT code (12 atoms): 6 s on 16 vCPUs (AMD EPYC).", "HSE06 band edges of a bulk crystal in our DFT code (12 atoms): 31 s on 16 vCPUs (AMD EPYC).", "r²SCAN+rVV10 potentials and edges of a bulk crystal in our DFT code (16 atoms): 18 s on 16 vCPUs (Intel Xeon).", "HSE06 band edges of a bulk crystal in our DFT code (16 atoms): 8 s on 16 vCPUs (AMD EPYC).", "r²SCAN+rVV10 relaxation of a slab in our DFT code, 3 runs (96 to 176 atoms): 362 to 6,922 s each on 16 vCPUs (AMD EPYC).", "r²SCAN+rVV10 single point of a slab in our DFT code, 2 runs (96 to 176 atoms): 105 to 1,702 s each on 16 vCPUs (AMD EPYC).", "r²SCAN+rVV10 relaxation of a slab in our DFT code (80 atoms): 72 s on 16 vCPUs (AMD EPYC).", "r²SCAN+rVV10 single point of a slab in our DFT code (80 atoms): 32 s on 16 vCPUs (AMD EPYC)."]}